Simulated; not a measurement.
{"formula": "Fr2SrF4", "space_group": "I4/mmm", "property": "Bader charges", "method": {"name": "r²SCAN, with Bader's analysis of the density", "program": "our DFT code", "known_error": "In our tests on over 100 crystals, our DFT code's and VASP's mean charges of an element differed by 0.01 e in the median, and by about 0.3 e at most, in perchlorates, where our DFT code's match a calculation with all the electrons."}, "notes": ["A Bader charge is not an oxidation state: in a salt it's usually smaller, and in an alloy it also counts how the atoms share the space.", "Our own script averages the atoms' charges, and gives any maximum of the density on a bond between two like atoms of a non-metal or metalloid to those atoms.", "The values leave out spin–orbit coupling.", "The remaining notes are on the crystal's structure and ground state.", "Nearly all the compounds of Fr from which the hull is built are copies of like elements' compounds, so a missing competing phase is likelier than usual.", "The gap of a halide in r²SCAN is typically 25 to 35% too narrow, by our tests.", "With spin–orbit coupling a gap in r²SCAN is usually too narrow, so it needn't be nearer the real one than the gap without."], "values": {"mean_charges_e": {"Fr": 0.92, "Sr": 1.69, "F": -0.88}, "mean_basin_volumes_Å3": {"Fr": 41.4, "Sr": 16.2, "F": 18.1}}, "structure": {"cell": {"a": 4.756, "c": 15.302}, "sites": [["Fr", "4e", 0, 0, 0.3509], ["Sr", "2a", 0, 0, 0], ["F", "4c", 0, 0.5, 0], ["F", "4e", 0, 0, 0.1572]], "relaxed_in": "r²SCAN", "starting_structure": "a guess, made by putting other elements into another crystal's structure, with its cell estimated from like compounds, by learned potentials and a fit to DFT's volumes"}, "ground_state": {"method": "r²SCAN", "program": "our DFT code", "energy_above_hull_meV_per_atom": 7, "magnetic_order": "none"}, "run_times": {"this_property": ["Our DFT code, r²SCAN single point with Bader charges (7 atoms, 243 k-points): 13 s on 4 vCPUs (Intel Xeon)."]}}